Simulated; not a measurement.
{"property": "how strain changes a point defect's energies", "host": "zinc-blende CdTe", "formula": "CdTe", "defect": "Cu on a site of Cd", "symbol": "Cu_Cd", "method": "Plane-wave PAW DFT, in a supercell of 256 sites with one k-point away from Γ, Gaussian smearing of 0.01 eV and no symmetry, at 0 K and without vibrations, dispersion or spin–orbit coupling. Each charge starts from its own lowest site, structure and spin, which a search of many sites, rebonded shapes and random moves had found in r²SCAN and HSE06, without strain. HSE06 relaxed the atoms to 0.005 eV/Å without strain, and to 0.01 at each strain of the series. DD-r²SCAN and r²SCAN each moved the atoms again, without strain. Each method has its own lattice and elastic constants, and its cutoff's middle is 390 eV in HSE06, 450 eV in DD-r²SCAN and 450 eV in r²SCAN. DD-r²SCAN is a dielectric-dependent global hybrid on r²SCAN, whose 13.3% of exact exchange is the inverse of r²SCAN's optical permittivity. Each relaxed cell was searched for lower electronic states, with an open shell's net spin held. A strained one starts from the unstrained structure and magnetic order, so another form may come lower under strain. Dipoles come from the stress less the perfect supercell's, averaged over the defect's own symmetry. Charged formation energies have Kumagai and Oba's correction, with r²SCAN's static permittivity and its slope in the strain. Their dipoles take the band edge's own slope, in place of the program's estimated offset.", "known_error": "Against measurements, and as a share of their mean size, HSE06 missed the volumes of 12 dopants in Si, Ge, GaAs and diamond by 20% on average, the pressure shifts of 16 levels in Si, Ge, GaAs and InP by 19%, and the traceless dipoles of 6 defects in Si and diamond by 26%, with every clear sign right. Most of those levels' shifts are largely the band's own. No other host was checked, and so no oxide or nitride.", "definitions": "Strain and stress are positive in tension. The conventional cell's a lies along x and its b in the plane of x and y, and tensors are listed as xx, yy, zz, yz, xz and xy. The elastic dipole is minus the formation energy's slope in the strain, with the atoms' chemical potentials fixed. The relaxation volume is that energy's slope in the pressure, where 1 Å³ is 6.24 meV/GPa. It's the crystal's change of volume at a fixed number of sites. An atom's listed neighbours are only its nearest, and may leave out bonds that are over about a tenth longer. A charged defect's values depend on where its electrons go, and have the Fermi level tied to the valence band's top unless they name the conduction band. Where a strain splits either edge, dipoles and slopes take its mean, while the series takes the highest valence state and the lowest conduction one. Under biaxial strain the crystal is a film on the named plane with a free face, and under uniaxial stress a bar along the named direction with free sides, both by linear elasticity. Slopes are for the printed orientation under each equivalent plane or direction. The series takes at each sign the one that lowers the energy most, as if the defect could turn. Each charge is oriented and turned by itself, so the difference of two charges' printed slopes needn't be a level's.", "notes": [], "host_crystal": {"space_group": "F-43m", "a_b_c_Å": {"HSE06": [6.564, 6.564, 6.564], "DD-r²SCAN": [6.542, 6.542, 6.542], "r²SCAN": [6.557, 6.557, 6.557]}, "volume_per_atom_Å3": {"HSE06": 35.35, "DD-r²SCAN": 34.99, "r²SCAN": 35.25}, "bulk_modulus_GPa": {"HSE06": 40, "DD-r²SCAN": 42, "r²SCAN": 40}, "elastic_constants_in_HSE06_GPa": {"C11": 52, "C12": 33, "C44": 20}, "band_gap_eV": {"HSE06": 1.5, "DD-r²SCAN": 1.83, "r²SCAN": 1.17}, "gap_under_pressure_meV_per_GPa": {"HSE06": 86.0, "DD-r²SCAN": 83.7, "r²SCAN": 79.7}, "dipole_to_add_per_unit_charge_for_the_conduction_band_in_HSE06_eV": [3.4, 3.4, 3.4, 0.0, 0.0, 0.0]}, "states": [{"charge": 0, "net_spin_μB": 1, "structure_in_HSE06": {"point_group_within_0.04_Å": "-42m", "in_words": "One Cu has 4 Te at 2.63 to 2.64 Å, and lies on a site of Cd, which in the perfect crystal has 4 neighbours at a mean 2.84 Å. The largest moments, in μB, are 0.25 on Cu, 0.10 on Te, 0.10 on Te and 0.10 on Te.", "nearest_atoms_Å": ["Cu 0.00 0.00 0.00", "Te -1.55 -1.47 -1.55", "Te 1.55 1.46 -1.54", "Te 1.55 -1.46 1.55", "Te -1.55 1.46 1.55"]}, "Bader_charges_and_volumes_in_HSE06": "Cu +0.32 e and 17.9 Å³; the perfect host's Cd +0.63 e and 24.9 Å³; the perfect host's Te -0.63 e and 45.7 Å³", "elastic_dipole_eV": {"HSE06": [-4.4, -7.0, -4.4, 0.0, 0.0, 0.0], "DD-r²SCAN": [-4.8, -7.4, -4.8, 0.0, 0.0, 0.0], "r²SCAN": [-5.1, -7.5, -5.1, 0.0, 0.0, 0.0]}, "relaxation_volume_Å3": {"HSE06": -21.4, "DD-r²SCAN": -21.6, "r²SCAN": -23.3}, "slopes_of_the_formation_energy": {"meV_per_%_of_biaxial_strain": {"(0 0 1), (1 0 0)": {"HSE06": 57, "DD-r²SCAN": 58, "r²SCAN": 57}, "(0 1 0)": {"HSE06": -3, "DD-r²SCAN": -4, "r²SCAN": 2}}, "meV_per_%_of_strain_under_uniaxial_stress": {"[1 1 0], [1 -1 0], [0 1 1], [0 1 -1]": {"HSE06": 28, "DD-r²SCAN": 29, "r²SCAN": 29}, "[1 0 -1], [1 0 1]": {"HSE06": -2, "DD-r²SCAN": -2, "r²SCAN": 1}}}}, {"charge": -1, "net_spin_μB": 0, "structure_in_HSE06": {"point_group_within_0.04_Å": "-43m", "in_words": "One Cu has 4 Te at 2.64 Å, and lies on a site of Cd, which in the perfect crystal has 4 neighbours at a mean 2.84 Å.", "nearest_atoms_Å": ["Cu 0.00 0.00 0.00", "Te -1.52 -1.52 -1.52", "Te 1.53 1.52 -1.52", "Te 1.53 -1.52 1.52", "Te -1.52 1.53 1.52"]}, "Bader_charges_and_volumes_in_HSE06": "Cu +0.24 e and 18.2 Å³", "elastic_dipole_eV": {"HSE06": [-5.6, -5.6, -5.6, 0.0, 0.0, 0.0], "DD-r²SCAN": [-6.2, -6.2, -6.2, 0.0, 0.0, 0.0], "r²SCAN": [-6.3, -6.3, -6.3, 0.0, 0.0, 0.0]}, "relaxation_volume_Å3": {"HSE06": -22.8, "DD-r²SCAN": -23.6, "r²SCAN": -24.9}, "relaxation_volume_with_the_Fermi_level_at_the_conduction_band_Å3": {"HSE06": -36.6, "DD-r²SCAN": -37.0, "r²SCAN": -37.6}, "slopes_of_the_formation_energy": {"meV_per_%_of_biaxial_strain": {"(0 0 1), (0 1 0), (1 0 0)": {"HSE06": 40, "DD-r²SCAN": 41, "r²SCAN": 41}}, "meV_per_%_of_strain_under_uniaxial_stress": {"[1 1 0], [1 -1 0], [1 0 -1], [0 1 1], [0 1 -1], [1 0 1]": {"HSE06": 20, "DD-r²SCAN": 20, "r²SCAN": 21}}}}], "levels": [{"transition": "(0/-1)", "above_the_valence_band_eV": {"HSE06": 0.22, "DD-r²SCAN": 0.39, "r²SCAN": 0.22}, "growth_of_its_distance_from_the_valence_band_meV_per_GPa": {"HSE06": -9, "DD-r²SCAN": -12, "r²SCAN": -10}, "growth_of_its_distance_from_the_conduction_band_meV_per_GPa": {"HSE06": 95, "DD-r²SCAN": 96, "r²SCAN": 89}}], "agreement_of_the_methods": "Each of the defect's volumes and slopes has 3 methods. Of the 9 that aren't close to zero, they agree on every sign, and their range is a median 5% of the largest size. They agree on the order of the charges' volumes.", "series_in_HSE06": {"hydrostatic_pressure": {"volume_change_%": [-1.5, 0.0, 1.5], "pressure_GPa": [0.61, 0.0, -0.57], "band_gap_eV": [1.552, 1.501, 1.45], "charge_0": {"change_in_formation_energy_meV": [-82, 0, 77], "mean_distance_from_Cu_to_its_4_nearest_Te_Å": [2.619, 2.635, 2.651]}, "charge_-1": {"change_in_formation_energy_meV": [-87, 0, 82], "mean_distance_from_Cu_to_its_4_nearest_Te_Å": [2.624, 2.64, 2.657]}, "(0/-1)_above_the_valence_band_eV": [0.212, 0.218, 0.223]}, "biaxial_strain_on_(0 0 1)_unless_another_is_named": {"strain_%": [-2.0, -1.0, 0.0, 1.0, 2.0], "stress_GPa": [-0.88, -0.43, 0.0, 0.41, 0.79], "volume_change_per_unit_strain": 0.7, "band_gap_eV": [1.487, 1.497, 1.501, 1.427, 1.356], "rise_of_the_valence_top_beyond_its_mean_slope_meV": [56, 27, 0, 48, 92], "what_spin–orbit_coupling_would_add_to_that_rise_meV": [2, 1, 0, -23, -43], "charge_0": {"plane": ["(0 0 1)", "(0 0 1)", null, "(0 1 0)", "(0 1 0)"], "change_in_formation_energy_meV": [-121, -59, 0, -2, -3], "mean_distance_from_Cu_to_its_4_nearest_Te_Å": [2.62, 2.627, 2.635, 2.642, 2.65]}, "charge_-1": {"change_in_formation_energy_meV": [-136, -66, 0, -9, -13], "mean_distance_from_Cu_to_its_4_nearest_Te_Å": [2.624, 2.632, 2.64, 2.648, 2.657]}, "(0/-1)_above_the_valence_band_eV": [0.203, 0.21, 0.218, 0.212, 0.208]}, "uniaxial_stress_along_[1 1 0]_unless_another_is_named": {"strain_%": [-1.0, 0.0, 1.0], "stress_GPa": [-0.42, 0.0, 0.41], "volume_change_per_unit_strain": 0.35, "band_gap_eV": [1.472, 1.501, 1.464], "rise_of_the_valence_top_beyond_its_mean_slope_meV": [40, 0, 24], "what_spin–orbit_coupling_would_add_to_that_rise_meV": [-18, 0, -5], "charge_0": {"direction": ["[1 1 0]", null, "[1 0 -1]"], "change_in_formation_energy_meV": [-46, 0, -1], "mean_distance_from_Cu_to_its_4_nearest_Te_Å": [2.631, 2.635, 2.639]}, "charge_-1": {"change_in_formation_energy_meV": [-59, 0, -4], "mean_distance_from_Cu_to_its_4_nearest_Te_Å": [2.636, 2.64, 2.644]}, "(0/-1)_above_the_valence_band_eV": [0.205, 0.218, 0.215]}}, "run_times": ["HSE06 relaxation and search for lower states of the perfect supercell, in the DFT code (256 atoms): 171 s on one H100.", "HSE06 relaxation and search for lower states, in the DFT code, 2 runs (256 atoms): 191 to 338 s each on one H100.", "HSE06 relaxations and searches for lower states under strain of the perfect supercell, in the DFT code, 5 runs (256 atoms): 313 to 651 s each on one H100.", "HSE06 relaxations and searches for lower states under strain, in the DFT code, 2 runs (256 atoms): 1,397 to 2,032 s each on one H100.", "DD-r²SCAN relaxation and search for lower states of the perfect supercell, in the DFT code (256 atoms): 246 s on one H100.", "DD-r²SCAN relaxation and search for lower states, in the DFT code, 2 runs (256 atoms): 284 to 463 s each on one H100.", "r²SCAN relaxation and search for lower states of the perfect supercell, in the DFT code (256 atoms): 874 s on 32 vCPUs (Intel Xeon).", "r²SCAN relaxation and search for lower states, in the DFT code, 2 runs (256 atoms): 1,035 to 1,898 s each on 32 vCPUs (AMD EPYC 9755)."]}